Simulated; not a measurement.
{"formula": "SrNiRuB2", "space_group": "I-4m2", "property": "orbital make-up of the electronic states", "method": {"name": "r²SCAN, with Löwdin's projections of the states", "program": "our DFT code", "known_error": "In our tests on 61 crystals, our DFT code and VASP agreed within 0.05 eV on a centre and 1 point on a share nine times in ten, but another choice of orbitals often changes a share by 10 to 60% of itself, and typically moves a centre by 0.1 eV, or by 0.3 for an early metal's d and 0.7 for a metal's p."}, "notes": ["Our DFT code projects the states on free atoms' orbitals, made orthogonal by Löwdin's method, and our own script averages over energy, so counts and shares are approximate.", "A shell's centre is the mean energy of the middle 80% of its filled states, over all its element's atoms, and its marks are the means around their 10% and 90% points. Its count includes its share of the bonds, so a formally empty shell has one too.", "Energies are from the Fermi level, and states are counted down to −12 eV, or −17 for B 2p. A shell may have gaps between its marks, so its centre is a mean and needn't be a level. Weight in a distant band can pull a mark far out, and the centre too.", "Densities of states are of both spins, and are converged to about 5%, except beside narrow peaks and in dips. Those at the Fermi level are averaged over about 0.1 eV, so beside a steep edge they take in its tail.", "The rest of the states lies in shells that aren't named, such as most elements' outer s, or in no orbital, as between the atoms. Most metals' empty p shells aren't projected on, so their neighbours' counts and shares take in part of that weight.", "The empty d shell of Sr is projected on for the shares, and not for the counts.", "The d shell of Sr is wide enough to take in part of the neighbours' states, so its weight at the Fermi level can be too high."], "values": {"filled_shells": {"Ni 3d": {"electrons_per_atom": 8.8, "centre_eV": -2.53, "lower_mark_eV": -4.4, "upper_mark_eV": -1.2}, "Ru 4d": {"electrons_per_atom": 7.3, "centre_eV": -3.36, "lower_mark_eV": -6.4, "upper_mark_eV": -1.1}, "B 2p": {"electrons_per_atom": 2.6, "centre_eV": -3.38, "lower_mark_eV": -5.5, "upper_mark_eV": -1.1}}, "states_at_the_fermi_level_per_eV_per_atom": 0.12, "mean_states_per_eV_per_atom_in_ranges_from_the_fermi_level": {"−1.5 to 0 eV": 0.49, "−0.3 to 0 eV": 0.16, "0 to 0.3 eV": 0.11, "0 to 1.5 eV": 0.36}, "shares_at_the_fermi_level_percent": {"B 2p": 37, "Sr 4d": 20, "Ni 3d": 20, "Ru 4d": 17, "the rest": 6}, "states_at_the_fermi_level_per_eV_per_atom_of_its_element": {"Sr 4d": 0.12, "Ni 3d": 0.12, "Ru 4d": 0.1, "B 2p": 0.11}}, "structure": {"cell": {"a": 3.745, "c": 10.732}, "sites": [["Sr", "2a", 0, 0, 0], ["Ni", "2c", 0, 0.5, 0.25], ["Ru", "2d", 0, 0.5, 0.75], ["B", "4e", 0, 0, 0.3263]], "relaxed_in": "r²SCAN", "starting_structure": "a guess, made by putting other elements into another crystal's structure, and relaxing or resizing it with learned potentials"}, "ground_state": {"method": "r²SCAN", "program": "our DFT code", "energy_above_hull_meV_per_atom": 0, "magnetic_order": "none"}, "notes_on_the_results": {"notes": ["Within 1.5 eV of the Fermi level the density of states, per eV and atom and averaged over about 0.1 eV, is highest (1.04) at −1.35 eV. Within 1.5 eV of the Fermi level it is lowest (0.11) at +0.15 eV."]}, "run_times": {"this_property": ["Our DFT code, r²SCAN single point with density of states, 2 runs (5 atoms, 10×10×10 k-mesh, 19×19×19 k-mesh for the density of states): 64 to 69 s each on 4 vCPUs (AMD EPYC).", "Of these, the runs added for the analysis of the shells (methods run: r²SCAN) used 4.6 vCPU-minutes.", "Of these, the runs added for the analysis of the Fermi level (methods run: r²SCAN) used 4.3 vCPU-minutes.", "A calculation may also rest on runs that weren't added for it."]}}